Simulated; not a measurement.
{"series": "The cleavage of fcc Cu, with Ag on Cu sites, 1 in 4 cells", "what_changes": "the plane", "about": "These values are gathered from the members' own records, and the series may have further members that aren't given here. A pair of members is compared in the methods that have both. The methods disagree on it if two put it in opposite orders, each by more than any stated margin, and it's otherwise too close to tell if one is within that margin. Signs are counted likewise. A percentage is null where the mean size is within the margin. Agreement between methods doesn't show that they're right.", "quantities": [{"quantity": "the change in the relaxed work of separation, in eV for each guest", "methods_and_checks": ["The work of separation is the energy to part the crystal at a cut, per unit area, and so is the sum of the two new faces' energies. The rigid one moves the two sides apart with no atom relaxed, and the traction is its slope with the opening. The relaxed work's change for each guest is the guest's energy on the new face less that in the crystal, which is the segregation energy in Rice and Wang's theory of embrittlement. A negative one weakens the crystal. The number of guests is fixed, as in a fast fracture, and every cell is neutral. r²SCAN relaxed a member in VASP 6.6.1 (a patched build), and any other functional is a single point on its structures, strained to its own lattice but for HSE06 and r²SCAN+rVV10. On the cases calculated so far, the main method missed its check against published measurements, most of them taken from abstracts or at second hand: against solutes' measured enthalpies of segregation to elements' surfaces, the sign was right in 63 of 69. The size was off by 85% (0.33 eV) at the median of 30, and typically 1.7 times the measured one, and the order was right in 87% of the pairs whose measurements differ by over 30%."], "members": [{"member": "(1 1 1)", "r2SCAN": -0.57, "PBEsol": -0.51, "RPBE": -0.47, "r2SCAN+rVV10": -0.55}, {"member": "(1 0 0)", "r2SCAN": -0.68, "PBEsol": -0.61, "RPBE": -0.57, "r2SCAN+rVV10": -0.68}], "agreement": {"margin": 0.03, "all methods": {"on_each_member's_sign": {"agree": 2, "disagree": 0}, "on_each_pair's_order": {"agree": 1, "disagree": 0}}, "PBEsol against r2SCAN": {"on_each_member's_sign": {"agree": 2, "disagree": 0}, "on_each_pair's_order": {"agree": 1, "disagree": 0}, "mean_difference": 0.065, "mean_absolute_difference_as_percent_of_the_mean_size": 10.4, "mean_absolute_difference_in_changes_between_members_as_percent_of_their_mean_size": 9.1}, "RPBE against r2SCAN": {"on_each_member's_sign": {"agree": 2, "disagree": 0}, "on_each_pair's_order": {"agree": 1, "disagree": 0}, "mean_difference": 0.105, "mean_absolute_difference_as_percent_of_the_mean_size": 16.8, "mean_absolute_difference_in_changes_between_members_as_percent_of_their_mean_size": 9.1}, "r2SCAN+rVV10 against r2SCAN": {"on_each_member's_sign": {"agree": 2, "disagree": 0}, "on_each_pair's_order": {"agree": 1, "disagree": 0}, "mean_difference": 0.01, "mean_absolute_difference_as_percent_of_the_mean_size": 1.6, "mean_absolute_difference_in_changes_between_members_as_percent_of_their_mean_size": 18.2}}}, {"quantity": "the change in the peak of the rigid traction, in per cent", "methods_and_checks": ["The work of separation is the energy to part the crystal at a cut, per unit area, and so is the sum of the two new faces' energies. The rigid one moves the two sides apart with no atom relaxed, and the traction is its slope with the opening. The relaxed work's change for each guest is the guest's energy on the new face less that in the crystal, which is the segregation energy in Rice and Wang's theory of embrittlement. A negative one weakens the crystal. The number of guests is fixed, as in a fast fracture, and every cell is neutral. r²SCAN relaxed a member in VASP 6.6.1 (a patched build), and any other functional is a single point on its structures, strained to its own lattice but for HSE06 and r²SCAN+rVV10. On the cases calculated so far, the main method missed its check against published measurements, most of them taken from abstracts or at second hand: against solutes' measured enthalpies of segregation to elements' surfaces, the sign was right in 63 of 69. The size was off by 85% (0.33 eV) at the median of 30, and typically 1.7 times the measured one, and the order was right in 87% of the pairs whose measurements differ by over 30%."], "members": [{"member": "(1 1 1)", "r2SCAN": -11.1, "PBEsol": -8.8, "RPBE": -10.3, "r2SCAN+rVV10": -10.0}, {"member": "(1 0 0)", "r2SCAN": -8.9, "PBEsol": -6.9, "RPBE": -8.7, "r2SCAN+rVV10": -8.0}], "agreement": {"margin": 1.0, "all methods": {"on_each_member's_sign": {"agree": 2, "disagree": 0}, "on_each_pair's_order": {"agree": 1, "disagree": 0}}, "PBEsol against r2SCAN": {"on_each_member's_sign": {"agree": 2, "disagree": 0}, "on_each_pair's_order": {"agree": 1, "disagree": 0}, "mean_difference": 2.15, "mean_absolute_difference_as_percent_of_the_mean_size": 21.5, "mean_absolute_difference_in_changes_between_members_as_percent_of_their_mean_size": 13.6}, "RPBE against r2SCAN": {"on_each_member's_sign": {"agree": 2, "disagree": 0}, "on_each_pair's_order": {"agree": 1, "disagree": 0}, "mean_difference": 0.5, "mean_absolute_difference_as_percent_of_the_mean_size": 5.0, "mean_absolute_difference_in_changes_between_members_as_percent_of_their_mean_size": 27.3}, "r2SCAN+rVV10 against r2SCAN": {"on_each_member's_sign": {"agree": 2, "disagree": 0}, "on_each_pair's_order": {"agree": 1, "disagree": 0}, "mean_difference": 1.0, "mean_absolute_difference_as_percent_of_the_mean_size": 10.0, "mean_absolute_difference_in_changes_between_members_as_percent_of_their_mean_size": 9.1}}}]}